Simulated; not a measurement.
{"formula": "Y2Ru3Sn5", "space_group": "Ibam", "property": "Bader charges", "method": {"name": "r²SCAN, with Bader's analysis of the density", "program": "our DFT code", "known_error": "In our tests on over 100 crystals, our DFT code's and VASP's mean charges of an element differed by 0.01 e in the median, and by about 0.3 e at most, in perchlorates, where our DFT code's match a calculation with all the electrons."}, "notes": ["Sites are numbered by element in the order of the structure's list, and are given only where an element's atoms differ by 0.05 e or more.", "A Bader charge is not an oxidation state: in a salt it's usually smaller, and in an alloy it also counts how the atoms share the space.", "Our own script averages the atoms' charges, and gives any maximum of the density on a bond between two like atoms of a non-metal or metalloid to those atoms.", "Electrons between the atoms, as in an electride, count as an atom's unless the density has a maximum there.", "The values leave out spin–orbit coupling."], "structure": {"cell": {"a": 10.45, "b": 13.424, "c": 6.088}, "sites": [["Y", "8j", 0.2234, 0.3444, 0], ["Ru", "4a", 0, 0, 0.25], ["Ru", "8j", 0.0883, 0.6502, 0], ["Sn", "4b", 0.5, 0, 0.25], ["Sn", "8g", 0, 0.2042, 0.25], ["Sn", "8j", 0.1856, 0.0748, 0]], "relaxed_in": "r²SCAN", "starting_structure": "a guess, made by putting other elements into another crystal's structure, and relaxing or resizing it with learned potentials"}, "values": {"mean_charges_e": {"Y": 1.7, "Ru": -0.99, "Sn": -0.08}, "charges_of_unlike_sites_e": {"Ru1": -0.66, "Ru2": -1.16, "Sn1": 0.12, "Sn2": -0.17, "Sn3": -0.1}, "mean_basin_volumes_Å3": {"Y": 16.8, "Ru": 22.0, "Sn": 22.8}}, "ground_state": {"method": "r²SCAN", "program": "our DFT code", "energy_above_hull_meV_per_atom": 39, "magnetic_order": "none"}, "run_times": {"this_property": ["Our DFT code, r²SCAN single point with Bader charges (20 atoms, 256 k-points): 55 s on 16 vCPUs (Intel Xeon)."]}}